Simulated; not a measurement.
{"reaction": "MoO2(acac)2 + H → MoO2(CH3C(O)CHC(CH2)O)(acac) + H2", "what": "Abstraction in the gas: H takes H from C.", "abbreviations": {"acac": "acetylacetonate, C5H7O2"}, "about": "One reaction of two uncharged molecules in the gas. The first is a precursor for atomic layer or chemical vapour deposition, a fragment of one or the product of its earlier exchanges, and the other a co-reactant, etchant, by-product or radical that it may meet. Such reactions run where doses overlap, and are only analogues of those on a surface. The reaction was listed by rule, so the same pair may react faster in another way, and its molecules may never have been made. Each is taken as a monomer, though some, such as BH3 and many of Al's, dimerise. Formulas show which atoms are joined, and no multiple bonds.", "method": {"program": "PySCF 2.15.1, in Gaussian basis sets with density fitting. Elements beyond Kr have scalar-relativistic core potentials, and lighter ones no relativity.", "search": "The learned potential OrbMol-v2 searched each molecule's shapes, conformers and spins. It sought the path from random guesses with the bonds half made, and by drawing the free molecules together, and followed each saddle down on both sides. Isomers of one complex are taken to interconvert freely.", "structures": "The lowest few forms of each molecule and the lowest path's saddles were relaxed in ωB97X-D3(BJ), in def2-TZVP with def2-SVP on C and H. So were that path's intermediates, and the reactants' complex and the deepest one where the potential binds them by over 34 kJ/mol, in one whole spin. That functional also gave the harmonic vibrations (by finite differences), the dipoles, the Mayer bond orders and the Hirshfeld charges, whose free atoms are spherical, spin-restricted Hartree–Fock ones.", "energies": "Single points on those structures in def2-TZVPD, with no counterpoise correction. ωB97M-V is the main method, and each molecule has the spin that is lowest in it. Open shells are unrestricted, and so is a singlet saddle, pair's complex or molecule with a partly filled d shell, where ωB97X-D3(BJ) finds that lower. Those states were tested for stability only in that functional, from which the others start. The d⁰ molecules of Cr, Ru and Os were tested too, unless a doubt says otherwise, but are taken as open shells only where all four functionals prefer that by 8 kJ/mol or more, since exact exchange favours it. Other singlet molecules are restricted and untested. r²SCAN has no exact exchange, and usually puts barriers too low. Spin–orbit coupling is left out, but for the levels of free O, OH and halogen atoms, which are from separate first-order PBE0 runs in our DFT code.", "thermal_terms": "Ideal gases at 1 bar, of rigid rotors with unscaled harmonic vibrations, each in one conformer. The entropy of modes under about 100 cm⁻¹ is damped by Grimme's formula. All the methods share these terms.", "rates": "Transition-state theory from the free reactants over each saddle, with Eckart's tunnelling. That is in series with their meeting, as hard spheres 5 Å across, and with the products' parting, by detailed balance with such a meeting (or for a single product, with its falling apart at kT/h). They're forward rates, in the limit of high pressure, with any complex in a steady state. An error of 10 kJ/mol changes one eightfold at 300 °C. The shared entropies' error can be tenfold too, and isn't in the spread."}, "known_errors": ["Against measurements on small molecules, ωB97M-V missed three of our five marks. Its reaction enthalpies are off by 7 kJ/mol on average (8%) in 27 cases with no transition metal, which passed, and by 20 (24%) in 14 with one, which missed. Its 16 rates of abstraction are off threefold on average, which passed. Its 12 other rates are off twentyfold, and their changes between like cases by 106%, which missed. The worst are its only two of transition metals: Ti(NMe2)4 with NH3 is ten million times too slow, for no known reason, and Fe(CO)4 with H2, which changes spin, 20,000 times too fast. Its 20 activation energies are off by 7 kJ/mol (42%), which missed. In that order CCSD(T), which lacks that Ti case, is off by 6%, 16%, elevenfold, eightfold and 21%. Four more cases have no calculated rate. Nearly all the rates are of silanes and germanes, and none is of Mo, W, Ru, Rh or Ir, nor of an exchange between centres, a silylation, an addition to an oxo or a transfer of O.", "In 47 random cases with a rate, most of them small, a separate search from other random starts gave one over ten times higher in 1 (2%), by 300,000 times, and over ten times lower in 2.", "DFT refines only the potential's lowest saddle for a stage, unless that fails. "], "molecules": {"MoO2(acac)2": {"spin": "singlet", "reacting_bonds": ["C–H 1.10 Å, order 0.95"], "charges_e": ["Mo +0.93", "C -0.11"], "dipole_D": 7.13, "symmetry_number": 2}, "H": {"spin": "doublet", "dipole_D": 0.0, "symmetry_number": 1}, "MoO2(CH3C(O)CHC(CH2)O)(acac)": {"spin": "doublet", "charges_e": ["Mo +0.92"], "dipole_D": 6.4, "symmetry_number": 1}, "H2": {"spin": "singlet", "reacting_bonds": ["H–H 0.76 Å, order 1.00"], "dipole_D": 0.0, "symmetry_number": 2}}, "reaction_enthalpy_at_298_K_kJ_mol": {"ωB97M-V": -42.6, "PW6B95-D3(BJ)": -49.6, "PBE0-D3(BJ)": -41.6, "r²SCAN-D4": -61.0, "range": "19.4 kJ/mol, 40% of their mean size", "signs": "agree"}, "of_which_zero_point_kJ_mol": -8.8, "reaction_entropy_at_298_K_J_mol_K": 22.1, "ωB97M-V_reaction_free_energy_at_1_bar_kJ_mol": {"100 °C": -50.8, "200 °C": -53.3, "300 °C": -55.8, "400 °C": -58.4}, "paths": [{"whole_spin": "doublet", "tries": 224, "path": "The lowest found. A lower one may exist.", "stages": [{"saddle_between": "the reactants' complex and the products' complex, by descents on the potential, whose saddle is like this one", "imaginary_mode_cm-1": "1463i", "enthalpy_over_the_free_reactants_at_298_K_kJ_mol": {"ωB97M-V": 28.6, "PW6B95-D3(BJ)": 17.1, "PBE0-D3(BJ)": 13.9, "r²SCAN-D4": -3.7, "range": "32.3 kJ/mol, 204% of their mean size", "signs": "differ"}, "of_which_zero_point_kJ_mol": -6.1, "entropy_at_298_K_J_mol_K": -98.3, "parting": ["C–H 1.32 Å, order 0.51"], "forming": ["H–H 0.96 Å, order 0.48"], "charge_on_the_first_reactants_atoms_e": -0.01, "spin_on_them": 0.56, "structure_Å": "Mo 0.00 0.00 0.00; C 2.35 -2.30 -3.09; H 2.52 -3.34 -3.38; H 3.54 -1.90 -2.66; H 2.18 -1.61 -3.92; C 1.46 -2.07 -1.92; O 1.03 -0.90 -1.76; C 1.18 -3.15 -1.04; H 1.60 -4.13 -1.27; C 0.34 -3.03 0.05; C 0.00 -4.23 0.90; H 0.31 -4.03 1.93; H -1.10 -4.36 0.90; H 0.48 -5.15 0.53; O -0.23 -1.94 0.44; C 2.45 3.14 -1.67; H 1.98 3.03 -2.66; H 1.93 3.97 -1.16; H 3.51 3.39 -1.79; C 2.24 1.88 -0.89; O 0.99 1.59 -0.70; C 3.31 1.13 -0.44; H 4.32 1.48 -0.67; C 3.16 -0.03 0.37; C 4.38 -0.73 0.90; H 4.33 -1.80 0.62; H 4.37 -0.69 2.00; H 5.32 -0.30 0.53; O 2.05 -0.52 0.70; O -1.38 0.23 -0.91; O -0.38 0.58 1.52; H 4.40 -1.59 -2.36"}], "lowest_complexes_found": [{"what": "the reactants' complex", "enthalpy_over_the_free_reactants_at_298_K_kJ_mol": {"ωB97M-V": 0.8, "PW6B95-D3(BJ)": -1.6, "PBE0-D3(BJ)": -2.0, "r²SCAN-D4": -2.9, "range": "3.7 kJ/mol, of values near zero", "signs": "too near zero to tell"}, "entropy_at_298_K_J_mol_K": -61.4, "parting": ["C–H 1.10 Å, order 0.95"], "forming": ["H–H 3.89 Å, order 0.00"], "charge_on_the_first_reactants_atoms_e": -0.02, "spin_on_them": 0.04}]}], "rates": {"°C": [100, 200, 300, 400], "log10_rate_constant_cm3_per_molecule_and_s": {"ωB97M-V": [-14.9, -14.1, -13.5, -13.0], "PW6B95-D3(BJ)": [-13.3, -12.8, -12.5, -12.2], "PBE0-D3(BJ)": [-12.9, -12.5, -12.2, -11.9], "r²SCAN-D4": [-11.0, -10.9, -10.9, -10.8], "range": [3.9, 3.2, 2.6, 2.2]}, "ωB97M-V_log10_chance_per_collision": [-6.2, -5.5, -4.9, -4.5], "ωB97M-V_limited_at_300_°C_by": "a saddle", "ωB97M-V_tunnelling_factor_at_the_highest_saddle": [4.4, 2.4, 1.8, 1.6]}, "run_times": ["search over shapes, conformers and spins, with the learned potential OrbMol-v2, 2 runs (30 to 31 atoms): 164 to 189 s each on 16 vCPUs (AMD EPYC).", "ωB97X-D3(BJ) relaxations and vibrations, and single points in four functionals, in PySCF, 2 runs (30 to 31 atoms): 3,719 to 7,145 s each on 32 vCPUs (AMD EPYC).", "ωB97X-D3(BJ) relaxations and vibrations, and single points in four functionals, in PySCF, 2 runs (1 to 2 atoms): 3 to 8 s each on 4 vCPUs (AMD EPYC).", "search over shapes, conformers and spins, with the learned potential OrbMol-v2 (2 atoms): 12 s on 4 vCPUs (Intel Xeon).", "search for a reaction's path, with the learned potential OrbMol-v2, 2 runs (32 atoms): 1,247 to 1,853 s each on 16 vCPUs (AMD EPYC).", "ωB97X-D3(BJ) saddle search and vibrations, and single points in four functionals, in PySCF (32 atoms): 6,132 s on 32 vCPUs (AMD EPYC).", "ωB97X-D3(BJ) relaxation of a complex, its vibrations, and single points in four functionals, in PySCF (32 atoms): 9,444 s on 32 vCPUs (Intel Xeon)."]}